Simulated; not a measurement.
{"formula": "Ba2GdAg5Se6", "space_group": "C2/m", "property": "altermagnetism and spin splitting", "method": {"name": "r²SCAN+rVV10", "program": "dft", "known_error": "Its classing of a given order agreed with a second analysis for all 137 antiferromagnets in our tests, so it is as sure as the calculated order and structure."}, "notes": ["The remaining notes are on the crystal's structure and ground state.", "The gap in r²SCAN+rVV10 is typically 20 to 30% too narrow, by our tests.", "r²SCAN+rVV10 can choose the wrong magnetic order, or give one to a crystal that really has none."], "structure": {"cell": {"a": 14.272, "b": 4.353, "c": 11.457, "beta": 93.36}, "sites": [["Ag", "2a", 0, 0, 0], ["Ag", "4i", 0.0242, 0, 0.2518], ["Ag", "4i", 0.3664, 0, 0.0371], ["Ba", "4i", 0.2516, 0, 0.709], ["Gd", "2d", 0, 0.5, 0.5], ["Se", "4i", 0.1309, 0, 0.4531], ["Se", "4i", 0.163, 0, 0.0966], ["Se", "4i", 0.417, 0, 0.2625]], "relaxed_in": "r²SCAN+rVV10", "starting_structure": "a guess, made by putting other elements into another crystal's structure, and relaxing or resizing it with learned potentials"}, "values": {"is_altermagnet": false, "largest_spin_moment_within_a_sphere_μB": 6.98}, "ground_state": {"method": "r²SCAN+rVV10", "program": "dft", "energy_above_hull_meV_per_atom": 0, "magnetic_order": "antiferromagnetic"}, "notes_on_the_results": {"notes": ["In the calculated order, spins are opposed in all of the Gd–Gd pairs at 4.35 Å. The real crystal's pattern can be another.", "It isn't an altermagnet, since a translation takes one spin's atoms to the other's, which makes the two spins' bands the same at every k-point. None of the orders that were searched is one."]}}